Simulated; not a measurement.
{"material": "P-3m1 PdTe₂(0001) on P4mm BaTiO₃(100)", "family": "metals on semiconductors and insulators", "design": {"substrate": "BaTiO3", "film": "PdTe2", "fit": 1}, "method": "One abrupt interface between two stoichiometric slabs in vacuum, at 0 K, with the film strained to the substrate. Indices are on the axes of each space group's standard setting. Each crystal was relaxed beforehand in r²SCAN+rVV10 in VASP. The learned potential PET-MAD ranked its faces and endings, and with D3 chose the arrangement, and but for magnetic metals and some other magnets set the film's thinning and inner displacements and each slab's far face, which DFT holds as they are. r²SCAN+rVV10 in our DFT code (PAW, 480 eV, dipole correction) relaxed up to 6 Å on each side of the interface, and the same atoms of each slab alone, for up to three pairs of endings. The values are those of the pair with the highest work of separation less the cost of its two cuts, which is the potential's less what the bare slabs gain in DFT. Band edges are those of the unstrained bulk crystals in HSE06, plus any spin–orbit shift from r²SCAN in VASP, lined up by the atoms' potentials in each slab's middle, and followed to the interface along any field there.", "check_against_measurements": {"summary": "The barriers were compared with published measurements on 249 pairs, whatever face was measured and with a pair's two barriers related by its measured gap, and were 0.45 eV off for electrons and 0.53 for holes (root mean square), with the largest misses on wide gaps. Their differences between two substrates under one metal beat predicting none, though for electrons only narrowly without the gaps of over 5 eV, but those between two metals on one substrate didn't: they were 0.44 eV off against 0.38, though 70% of those measured at 0.2 eV or more had the right sign. The works were compared with those of 62 pairs, mostly from liquid drops on ceramics or glass and then raised by 28% (the median by which the solid metals' calculated surface energies exceed their liquids' measured surface tensions), and were 0.76 J/m² too high on average, most of all on nitrides, SiC and diamond, and their differences were worse than predicting none (1.04 against 0.54 J/m²). The dipole is unchecked. Where two metals' barriers were calculated to differ by 0.65 eV or more, the measured difference was typically a third of that, so a ranking of metals is the calculation's, and may not hold in real contacts. The 25 electron barriers that were calculated at 0.6 eV or less, with 1.5 eV or more for holes, were 0.5 eV too low on average. About a fifth of the library was added after this comparison: most of its magnets, ordered alloys and semimetals, every crystal of over 24 atoms, and those with Pr, Nd or a noble gas. Eleven electron barriers with those metals, seven of them Cr's, were then 0.77 eV off, or 0.43 without Cr on BN, which was 2.2 eV too low. Three more were stopped unfinished.", "properties": {"electron barrier": {"bar": "missed, with an error in a change of substrate of 0.63 eV, against a bar of 0.40 and 1.31 for predicting no change", "least_change_taken_as_resolved": "0.65 eV"}, "hole barrier": {"bar": "missed, with an error in a change of substrate of 0.80 eV, against a bar of 0.40 and 1.71 for predicting no change", "least_change_taken_as_resolved": "0.8 eV"}}, "failed": {"a barrier's change between two metals on one substrate": "an error of 0.44 eV, against a bar of 0.40 and 0.38 for predicting no change", "work of separation": "an error in a change of 1.04 J/m², against a bar of 0.45 and 0.54 for predicting no change"}}, "known_limit": "Against measurements of liquid metals on crystals with a gap, this method's works of separation did worse than predicting no change. They are those of ideal, clean faces, and can be many times the measured ones, above all on diamond, SiC and nitrides.", "warnings": ["Nothing tests how far the two crystals would react in time, or whether this interface could be grown. Other faces, endings or oxygen contents can give very different values."], "substrate": {"formula": "BaTiO3", "space_group": "P4mm", "lattice_lengths_A": [3.976, 3.976, 4.038], "face": "(100)", "cells_in_the_ending": 1, "outer_planes_before_relaxing": "TiO₂, BaO at 2.0 Å", "on_the_relaxed_bare_face": "each element's outermost atom lies at a depth of 0.0 Å for O, 0.1 Å for Ti and 1.9 Å for Ba", "hse06_gap_eV": 3.28, "r2scan_rvv10_gap_without_spin_orbit_coupling_eV": 2.21, "spin_orbit_coupling_included": true, "bare_ionisation_energy_eV": 7.45, "bare_electron_affinity_eV": 4.17}, "film": {"formula": "PdTe2", "space_group": "P-3m1", "lattice_lengths_A": [4.056, 4.056, 5.169], "face": "(0001)", "cells_in_the_ending": 1, "outer_planes_before_relaxing": "Te, Pd at 1.4 Å, Te at 2.7 Å", "on_the_relaxed_bare_face": "each element's outermost atom lies at a depth of 0.0 Å for Te and 1.4 Å for Pd", "note": "The lattice lengths are the unstrained crystal's, and the bare levels the strained film's.", "bare_work_function_eV": 4.89}, "fit": "6 cells of PdTe₂(0001) on 5 of BaTiO₃(100), with [11-20] along [010], in 80.3 Å² and 179 atoms; the film is strained by −2.0% and −4.2% in the plane and +4.2% along its normal", "values": {"electron_barrier_eV": 0.9, "hole_barrier_eV": 2.38, "work_of_separation_J_per_m2": 0.44, "shortest_distance_across_A": 3.07, "interface_dipole_eV": -0.18}, "standard_errors": {"work_of_separation_J_per_m2": 0.01, "electron_barrier_eV": 0.86, "hole_barrier_eV": 0.86, "interface_dipole_eV": 0.95, "shortest_distance_across_A": 0.17}, "definitions": {"electron_barrier_eV": "The substrate's conduction edge less the Fermi level.", "hole_barrier_eV": "The Fermi level less the substrate's valence edge.", "work_of_separation_J_per_m2": "The energy to part the interface into two relaxed slabs, with the film still strained.", "shortest_distance_across_A": "The shortest distance between an atom of the substrate and one of the film.", "interface_dipole_eV": "How far joining raises the film's levels against the substrate's, from where a common vacuum level puts them.", "standard_errors": "Rough allowances for tied endings, a field in a slab, charge in r²SCAN's bands or a semimetal's gap on the k-mesh. They aren't statistical, and leave out the method's own error."}, "search": ["the learned potential PET-MAD, with D3's dispersion, relaxed 32 placings of 2 pairs of endings, and has a work of separation of 0.46 J/m² for this one", "BaTiO₃ ends, before relaxing and in one cell of its face, in TiO₂, BaO at 2.0 Å", "PdTe₂ ends, before relaxing and in one cell of its face, in Te, Pd at 1.4 Å, Te at 2.7 Å"], "other_endings": ["in the same DFT with BaTiO₃ ending in BaO, TiO₂ at 2.0 Å, which ranks 0.01 J/m² behind: electron barrier 2.62 eV, hole barrier 0.67 eV, dipole +1.72 eV and work of separation 0.42 J/m², with a bare ionisation energy of 3.83 eV for BaTiO₃ and Te–O nearest across (its joined cell's furthest atom, of Te, moved 0.16 Å; less sure, for charge in r²SCAN's own bands)", "another pair of endings ties with the first, in this ranking or in the potential's alone, so its values could have come first"], "bonding": "shortest distance across 3.07 Å (Te–O, the film's atom first); contacts within 1.17 times their covalent radii and 0.7 Å of both atoms' shortest: Te–Ti 5.0 per nm² at 3.11–3.41 Å", "structure": {"cell_A": [[3.976, 0.0, 0.0], [0.0, 20.19, 0.0], [0.0, 0.0, 48.0]], "symbols": "Ba O Ti O O Ba O Ti O O Ba O Ti O O Ba O Ti O O Ba O Ti O O Ba O Ti O O Ba O Ti O O Ba O Ti O O Ba O Ti O O Ba O Ti O O Ba O Ti O O Ba O Ti O O Ba O Ti O O Ba O Ti O O Ba O Ti O O Ba O Ti O O Ba O Ti O O Ba O Ti O O Ba O Ti O O Ba O Ti O O Ba O Ti O O Ba O Ti O O Ba O Ti O O Ba O Ti O O Ba O Ti O O Te Pd Te Te Pd Te Te Pd Te Te Pd Te Te Pd Te Te Pd Te Te Pd Te Te Pd Te Te Pd Te Te Pd Te Te Pd Te Te Pd Te Te Pd Te Te Pd Te Te Pd Te Te Pd Te Te Pd Te Te Pd Te", "substrate_atoms": 125, "positions_from_the_learned_potential_A": [[0.01, 0.02, 6.83], [1.98, 1.97, 6.79], [2.0, 2.07, 8.68], [1.99, 3.97, 8.69], [3.97, 1.98, 8.7], [0.0, 0.01, 10.74], [1.99, 1.97, 10.73], [1.99, 2.09, 12.7], [1.99, 3.95, 12.7], [0.0, 1.97, 12.7], [0.0, 0.01, 14.69], [1.99, 1.97, 14.69], [1.99, 2.09, 16.68], [1.99, 3.95, 16.68], [0.0, 1.97, 16.68], [0.0, 0.01, 18.66], [1.99, 1.97, 18.66], [1.92, 2.11, 20.64], [2.0, 3.94, 20.64], [0.05, 1.96, 20.65], [0.01, 0.03, 22.7], [2.02, 1.97, 22.63], [1.9, 2.12, 24.54], [1.98, 3.92, 24.59], [0.1, 1.95, 24.62], [0.01, 4.06, 6.83], [1.98, 6.01, 6.79], [2.0, 6.11, 8.68], [1.99, 8.01, 8.69], [3.97, 6.02, 8.7], [0.0, 4.05, 10.74], [1.99, 6.01, 10.73], [1.99, 6.13, 12.7], [1.99, 7.99, 12.7], [0.0, 6.01, 12.7], [0.0, 4.05, 14.69], [1.99, 6.01, 14.69], [1.99, 6.13, 16.68], [1.99, 7.99, 16.68], [0.0, 6.01, 16.68], [0.0, 4.05, 18.66], [1.99, 6.01, 18.66], [1.98, 6.15, 20.63], [2.0, 7.98, 20.65], [0.0, 6.01, 20.64], [3.96, 4.05, 22.69], [1.96, 6.0, 22.62], [2.06, 6.12, 24.52], [1.98, 7.92, 24.6], [3.88, 5.97, 24.6], [0.01, 8.1, 6.83], [1.98, 10.04, 6.79], [2.0, 10.15, 8.68], [1.99, 12.04, 8.69], [3.97, 10.06, 8.7], [0.0, 8.09, 10.74], [1.99, 10.05, 10.73], [1.99, 10.16, 12.7], [1.99, 12.03, 12.7], [0.0, 10.05, 12.7], [0.0, 8.09, 14.69], [1.99, 10.05, 14.69], [1.99, 10.16, 16.68], [1.99, 12.03, 16.68], [0.0, 10.05, 16.68], [0.0, 8.09, 18.66], [1.99, 10.05, 18.66], [1.92, 10.18, 20.64], [1.99, 12.02, 20.65], [0.05, 10.04, 20.66], [0.01, 8.09, 22.71], [2.02, 10.04, 22.65], [1.92, 10.17, 24.56], [2.04, 11.97, 24.65], [0.11, 10.01, 24.65], [0.01, 12.13, 6.83], [1.98, 14.08, 6.79], [2.0, 14.19, 8.68], [1.99, 16.08, 8.69], [3.97, 14.09, 8.7], [0.0, 12.13, 10.74], [1.99, 14.09, 10.73], [1.99, 14.2, 12.7], [1.99, 16.07, 12.7], [0.0, 14.09, 12.7], [0.0, 12.13, 14.69], [1.99, 14.09, 14.69], [1.99, 14.2, 16.68], [1.99, 16.07, 16.68], [0.0, 14.09, 16.68], [0.0, 12.13, 18.66], [1.99, 14.09, 18.66], [2.05, 14.21, 20.63], [1.99, 16.04, 20.65], [3.94, 14.07, 20.66], [3.96, 12.12, 22.73], [1.99, 14.07, 22.65], [1.89, 14.23, 24.52], [1.97, 16.03, 24.57], [0.07, 14.06, 24.66], [0.01, 16.17, 6.83], [1.98, 18.12, 6.79], [2.0, 18.23, 8.68], [1.99, 20.12, 8.69], [3.97, 18.13, 8.7], [0.0, 16.17, 10.74], [1.99, 18.12, 10.73], [1.99, 18.24, 12.7], [1.99, 20.1, 12.7], [0.0, 18.13, 12.7], [0.0, 16.16, 14.69], [1.99, 18.13, 14.69], [1.99, 18.24, 16.68], [1.99, 20.1, 16.68], [0.0, 18.13, 16.68], [0.0, 16.16, 18.66], [1.99, 18.13, 18.66], [1.92, 18.26, 20.63], [2.0, 20.08, 20.65], [0.04, 18.11, 20.65], [3.97, 16.17, 22.69], [1.98, 18.13, 22.63], [2.07, 18.27, 24.52], [2.0, 20.06, 24.61], [3.9, 18.08, 24.63], [0.76, 16.99, 41.21], [2.74, 18.09, 39.76], [2.74, 15.83, 38.34], [0.76, 16.93, 35.82], [2.74, 18.03, 34.37], [2.74, 15.77, 32.93], [0.77, 16.86, 30.47], [2.75, 17.92, 29.03], [2.77, 15.61, 27.63], [2.74, 13.63, 41.21], [0.75, 14.73, 39.76], [0.75, 12.46, 38.34], [2.74, 13.56, 35.82], [0.75, 14.67, 34.37], [0.75, 12.41, 32.93], [2.76, 13.5, 30.5], [0.77, 14.57, 29.09], [0.71, 12.34, 27.6], [0.76, 10.26, 41.21], [2.74, 11.36, 39.76], [2.74, 9.1, 38.34], [0.76, 10.2, 35.82], [2.74, 11.3, 34.37], [2.74, 9.04, 32.93], [0.71, 10.11, 30.42], [2.7, 11.27, 29.06], [2.64, 9.12, 27.5], [2.74, 6.9, 41.21], [0.75, 8.0, 39.76], [0.75, 5.73, 38.34], [2.74, 6.83, 35.82], [0.75, 7.94, 34.37], [0.75, 5.68, 32.93], [2.7, 6.78, 30.3], [0.7, 7.91, 28.88], [0.9, 5.64, 27.48], [0.76, 3.53, 41.21], [2.74, 4.63, 39.76], [2.74, 2.37, 38.34], [0.76, 3.47, 35.82], [2.74, 4.57, 34.37], [2.74, 2.31, 32.93], [0.83, 3.41, 30.37], [2.82, 4.5, 28.91], [2.7, 2.2, 27.55], [2.74, 0.17, 41.21], [0.75, 1.27, 39.76], [0.75, 19.19, 38.34], [2.74, 0.1, 35.82], [0.75, 1.21, 34.37], [0.75, 19.14, 32.93], [2.73, 0.02, 30.42], [0.75, 1.11, 28.98], [0.77, 19.01, 27.59]], "relaxed_positions_A": [[0.01, 0.02, 6.83], [1.98, 1.97, 6.79], [2.0, 2.07, 8.68], [1.99, 3.97, 8.69], [3.97, 1.98, 8.7], [0.0, 0.01, 10.74], [1.99, 1.97, 10.73], [1.99, 2.09, 12.7], [1.99, 3.95, 12.7], [0.0, 1.97, 12.7], [0.0, 0.01, 14.69], [1.99, 1.97, 14.69], [1.99, 2.09, 16.68], [1.99, 3.95, 16.68], [0.0, 1.97, 16.68], [0.0, 0.01, 18.66], [1.99, 1.97, 18.66], [1.93, 2.1, 20.64], [2.0, 3.94, 20.64], [0.04, 1.97, 20.65], [0.0, 0.03, 22.71], [2.02, 1.97, 22.63], [1.9, 2.12, 24.54], [1.98, 3.92, 24.6], [0.09, 1.95, 24.62], [0.01, 4.06, 6.83], [1.98, 6.01, 6.79], [2.0, 6.11, 8.68], [1.99, 8.01, 8.69], [3.97, 6.02, 8.7], [0.0, 4.05, 10.74], [1.99, 6.01, 10.73], [1.99, 6.13, 12.7], [1.99, 7.99, 12.7], [0.0, 6.01, 12.7], [0.0, 4.05, 14.69], [1.99, 6.01, 14.69], [1.99, 6.13, 16.68], [1.99, 7.99, 16.68], [0.0, 6.01, 16.68], [0.0, 4.05, 18.66], [1.99, 6.01, 18.66], [1.98, 6.14, 20.64], [2.0, 7.98, 20.65], [0.0, 6.01, 20.64], [3.96, 4.05, 22.69], [1.96, 6.0, 22.62], [2.06, 6.12, 24.52], [1.98, 7.92, 24.6], [3.88, 5.97, 24.59], [0.01, 8.1, 6.83], [1.98, 10.04, 6.79], [2.0, 10.15, 8.68], [1.99, 12.04, 8.69], [3.97, 10.06, 8.7], [0.0, 8.09, 10.74], [1.99, 10.05, 10.73], [1.99, 10.16, 12.7], [1.99, 12.03, 12.7], [0.0, 10.05, 12.7], [0.0, 8.09, 14.69], [1.99, 10.05, 14.69], [1.99, 10.16, 16.68], [1.99, 12.03, 16.68], [0.0, 10.05, 16.68], [0.0, 8.09, 18.66], [1.99, 10.05, 18.66], [1.92, 10.17, 20.64], [1.99, 12.02, 20.65], [0.04, 10.05, 20.65], [0.0, 8.08, 22.71], [2.02, 10.04, 22.65], [1.92, 10.17, 24.55], [2.04, 11.97, 24.64], [0.1, 10.01, 24.64], [0.01, 12.13, 6.83], [1.98, 14.08, 6.79], [2.0, 14.19, 8.68], [1.99, 16.08, 8.69], [3.97, 14.09, 8.7], [0.0, 12.13, 10.74], [1.99, 14.09, 10.73], [1.99, 14.2, 12.7], [1.99, 16.07, 12.7], [0.0, 14.09, 12.7], [0.0, 12.13, 14.69], [1.99, 14.09, 14.69], [1.99, 14.2, 16.68], [1.99, 16.07, 16.68], [0.0, 14.09, 16.68], [0.0, 12.13, 18.66], [1.99, 14.09, 18.66], [2.05, 14.2, 20.63], [1.99, 16.05, 20.65], [3.94, 14.08, 20.65], [3.96, 12.12, 22.73], [1.98, 14.07, 22.65], [1.9, 14.23, 24.52], [1.97, 16.03, 24.58], [0.07, 14.06, 24.65], [0.01, 16.17, 6.83], [1.98, 18.12, 6.79], [2.0, 18.23, 8.68], [1.99, 20.12, 8.69], [3.97, 18.13, 8.7], [0.0, 16.17, 10.74], [1.99, 18.12, 10.73], [1.99, 18.24, 12.7], [1.99, 20.1, 12.7], [0.0, 18.13, 12.7], [0.0, 16.16, 14.69], [1.99, 18.13, 14.69], [1.99, 18.24, 16.68], [1.99, 20.1, 16.68], [0.0, 18.13, 16.68], [0.0, 16.16, 18.66], [1.99, 18.13, 18.66], [1.93, 18.26, 20.63], [2.0, 20.09, 20.64], [0.03, 18.12, 20.65], [3.96, 16.17, 22.7], [1.98, 18.13, 22.64], [2.06, 18.26, 24.51], [2.0, 20.06, 24.6], [3.9, 18.08, 24.62], [0.77, 16.97, 41.16], [2.75, 18.07, 39.71], [2.75, 15.81, 38.29], [0.77, 16.91, 35.77], [2.75, 18.01, 34.32], [2.75, 15.75, 32.88], [0.78, 16.86, 30.47], [2.77, 17.93, 29.03], [2.76, 15.61, 27.63], [2.75, 13.61, 41.16], [0.76, 14.71, 39.71], [0.76, 12.44, 38.29], [2.75, 13.54, 35.77], [0.76, 14.65, 34.32], [0.76, 12.38, 32.88], [2.75, 13.48, 30.5], [0.76, 14.58, 29.1], [0.73, 12.36, 27.6], [0.77, 10.24, 41.16], [2.75, 11.34, 39.71], [2.75, 9.08, 38.29], [0.77, 10.18, 35.77], [2.75, 11.28, 34.32], [2.75, 9.02, 32.88], [0.73, 10.11, 30.42], [2.72, 11.25, 29.04], [2.66, 9.08, 27.49], [2.75, 6.88, 41.16], [0.76, 7.98, 39.71], [0.76, 5.71, 38.29], [2.75, 6.81, 35.77], [0.76, 7.92, 34.32], [0.76, 5.65, 32.88], [2.72, 6.77, 30.32], [0.72, 7.91, 28.9], [0.89, 5.64, 27.48], [0.77, 3.51, 41.16], [2.75, 4.61, 39.71], [2.75, 2.35, 38.29], [0.77, 3.45, 35.77], [2.75, 4.55, 34.32], [2.75, 2.29, 32.88], [0.82, 3.41, 30.38], [2.81, 4.5, 28.93], [2.71, 2.2, 27.54], [2.75, 0.15, 41.16], [0.76, 1.25, 39.71], [0.76, 19.17, 38.29], [2.75, 0.08, 35.77], [0.76, 1.19, 34.32], [0.76, 19.11, 32.88], [2.74, 0.03, 30.42], [0.76, 1.12, 28.99], [0.79, 19.01, 27.58]], "largest_force_eV_per_A": 0.025}, "run_times": ["structure search with the learned potential PET-MAD and D3 (179 atoms): 436 s on 16 vCPUs (AMD EPYC).", "r²SCAN+rVV10 potentials and edges of a bulk crystal in our DFT code (5 atoms): 7 s on 16 vCPUs (Intel Xeon).", "HSE06 band edges of a bulk crystal in our DFT code (5 atoms): 14 s on 16 vCPUs (Intel Xeon).", "r²SCAN+rVV10 relaxation of a slab in our DFT code, 5 runs (54 to 179 atoms): 86 to 2,281 s each on 16 vCPUs (AMD EPYC, Intel Xeon).", "r²SCAN+rVV10 single point of a slab in our DFT code, 5 runs (54 to 179 atoms): 95 to 615 s each on 16 vCPUs (AMD EPYC, Intel Xeon)."]}